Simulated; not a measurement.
{"material": "P6₃/m Nb₃Se₄(10-10) on Immm Sr₂PdO₃(001)", "family": "metals on semiconductors and insulators", "design": {"substrate": "Sr2PdO3", "film": "Nb3Se4", "fit": 1}, "method": "One abrupt interface between two stoichiometric slabs in vacuum, at 0 K, with the film strained to the substrate. Indices are on the axes of each space group's standard setting. Each crystal was relaxed beforehand in r²SCAN+rVV10 in VASP. The learned potential PET-MAD ranked its faces and endings, and with D3 chose the arrangement, and but for magnetic metals and some other magnets set the film's thinning and inner displacements and each slab's far face, which DFT holds as they are. r²SCAN+rVV10 in our DFT code (PAW, 480 eV, dipole correction) relaxed up to 6 Å on each side of the interface, and the same atoms of each slab alone, for up to three pairs of endings. The values are those of the pair with the highest work of separation less the cost of its two cuts, which is the potential's less what the bare slabs gain in DFT. Band edges are those of the unstrained bulk crystals in HSE06, plus any spin–orbit shift from r²SCAN in VASP, lined up by the atoms' potentials in each slab's middle, and followed to the interface along any field there.", "check_against_measurements": {"summary": "The barriers were compared with published measurements on 249 pairs, whatever face was measured and with a pair's two barriers related by its measured gap, and were 0.45 eV off for electrons and 0.53 for holes (root mean square), with the largest misses on wide gaps. Their differences between two substrates under one metal beat predicting none, though for electrons only narrowly without the gaps of over 5 eV, but those between two metals on one substrate didn't: they were 0.44 eV off against 0.38, though 70% of those measured at 0.2 eV or more had the right sign. The works were compared with those of 62 pairs, mostly from liquid drops on ceramics or glass and then raised by 28% (the median by which the solid metals' calculated surface energies exceed their liquids' measured surface tensions), and were 0.76 J/m² too high on average, most of all on nitrides, SiC and diamond, and their differences were worse than predicting none (1.04 against 0.54 J/m²). The dipole is unchecked. Where two metals' barriers were calculated to differ by 0.65 eV or more, the measured difference was typically a third of that, so a ranking of metals is the calculation's, and may not hold in real contacts. The 25 electron barriers that were calculated at 0.6 eV or less, with 1.5 eV or more for holes, were 0.5 eV too low on average. About a fifth of the library was added after this comparison: most of its magnets, ordered alloys and semimetals, every crystal of over 24 atoms, and those with Pr, Nd or a noble gas. Eleven electron barriers with those metals, seven of them Cr's, were then 0.77 eV off, or 0.43 without Cr on BN, which was 2.2 eV too low. Three more were stopped unfinished.", "properties": {"electron barrier": {"bar": "missed, with an error in a change of substrate of 0.63 eV, against a bar of 0.40 and 1.31 for predicting no change", "least_change_taken_as_resolved": "0.65 eV"}, "hole barrier": {"bar": "missed, with an error in a change of substrate of 0.80 eV, against a bar of 0.40 and 1.71 for predicting no change", "least_change_taken_as_resolved": "0.8 eV"}}, "failed": {"a barrier's change between two metals on one substrate": "an error of 0.44 eV, against a bar of 0.40 and 0.38 for predicting no change", "work of separation": "an error in a change of 1.04 J/m², against a bar of 0.45 and 0.54 for predicting no change"}}, "known_limit": "Against measurements of liquid metals on crystals with a gap, this method's works of separation did worse than predicting no change. They are those of ideal, clean faces, and can be many times the measured ones, above all on diamond, SiC and nitrides. Our DFT code often warns that a k-mesh, which is shifted off Γ, lacks the crystal's symmetry. For 107 bulk crystals with that warning, the HSE06 gaps were within 0.1 eV of VASP's. Its effect on the slabs is untested.", "warnings": ["Nothing tests how far the two crystals would react in time, or whether this interface could be grown. Other faces, endings or oxygen contents can give very different values."], "caution": "Some of these results are doubtful; see the notes after them.", "substrate": {"formula": "Sr2PdO3", "space_group": "Immm", "lattice_lengths_A": [3.518, 3.992, 12.779], "face": "(001)", "cells_in_the_ending": 1, "outer_planes_before_relaxing": "SrO, PdO at 2.0 Å", "on_the_relaxed_bare_face": "each element's outermost atom lies at a depth of 0.0 Å for O, 0.2 Å for Sr and 2.0 Å for Pd", "hse06_gap_eV": 2.03, "r2scan_rvv10_gap_without_spin_orbit_coupling_eV": 0.57, "spin_orbit_coupling_included": true, "bare_ionisation_energy_eV": 3.89, "bare_electron_affinity_eV": 1.86}, "film": {"formula": "Nb3Se4", "space_group": "P6_3/m", "lattice_lengths_A": [10.063, 10.063, 3.47], "face": "(10-10)", "cells_in_the_ending": 1, "outer_planes_before_relaxing": "Nb, Se at 0.4 Å, Se at 1.5 Å, Nb at 1.9 Å", "on_the_relaxed_bare_face": "each element's outermost atom lies at a depth of 0.0 Å for Nb and 0.2 Å for Se", "note": "The lattice lengths are the unstrained crystal's, and the bare levels the strained film's.", "bare_work_function_eV": 3.68}, "fit": "2 cells of Nb₃Se₄(10-10) on 5 of Sr₂PdO₃(001), with [0001] along [100], in 70.2 Å² and 176 atoms; the film is strained by +1.4% and −0.8% in the plane and −0.1% along its normal", "values": {"electron_barrier_eV": 0.43, "hole_barrier_eV": 1.6, "work_of_separation_J_per_m2": 1.49, "shortest_distance_across_A": 1.93, "interface_dipole_eV": 1.39}, "standard_errors": {"electron_barrier_eV": 0.2, "hole_barrier_eV": 0.2, "interface_dipole_eV": 0.2}, "definitions": {"electron_barrier_eV": "The substrate's conduction edge less the Fermi level.", "hole_barrier_eV": "The Fermi level less the substrate's valence edge.", "work_of_separation_J_per_m2": "The energy to part the interface into two relaxed slabs, with the film still strained.", "shortest_distance_across_A": "The shortest distance between an atom of the substrate and one of the film.", "interface_dipole_eV": "How far joining raises the film's levels against the substrate's, from where a common vacuum level puts them.", "standard_errors": "Rough allowances for tied endings, a field in a slab, charge in r²SCAN's bands or a semimetal's gap on the k-mesh. They aren't statistical, and leave out the method's own error."}, "search": ["the learned potential PET-MAD, with D3's dispersion, relaxed 32 placings of 2 pairs of endings, and has a work of separation of 1.61 J/m² for this one", "Sr₂PdO₃ ends, before relaxing and in one cell of its face, in SrO, PdO at 2.0 Å", "Nb₃Se₄ ends, before relaxing and in one cell of its face, in Nb, Se at 0.4 Å, Se at 1.5 Å, Nb at 1.9 Å"], "other_endings": ["in the same DFT with Nb₃Se₄ ending in Se, Se₂ at 0.5 Å, Nb at 0.9 Å, Nb₂ at 1.9 Å, which ranks 0.93 J/m² behind: electron barrier 1.14 eV, hole barrier 0.89 eV, dipole +2.01 eV and work of separation 0.56 J/m², with a bare work function of 5.01 eV for Nb₃Se₄ and Se–O nearest across (its joined cell's furthest atom, of Nb, moved 0.31 Å; less sure, for charge in r²SCAN's own bands)"], "bonding": "shortest distance across 1.93 Å (Nb–O, the film's atom first); contacts within 1.17 times their covalent radii and 0.7 Å of both atoms' shortest: Nb–O 2.8 per nm² at 1.93–1.94 Å, Se–Sr 7.1 per nm² at 3.22–3.42 Å", "structure": {"cell_A": [[3.518, 0.0, 0.0], [0.0, 19.962, 0.0], [0.0, 0.0, 56.0]], "symbols": "O Sr Pd O Sr O O Sr Pd O Sr O O Sr Pd O Sr O O Sr Pd O Sr O O Sr Pd O Sr O O Sr Pd O Sr O O Sr Pd O Sr O O Sr Pd O Sr O O Sr Pd O Sr O O Sr Pd O Sr O O Sr Pd O Sr O O Sr Pd O Sr O O Sr Pd O Sr O O Sr Pd O Sr O O Sr Pd O Sr O O Sr Pd O Sr O O Sr Pd O Sr O O Sr Pd O Sr O O Sr Pd O Sr O O Sr Pd O Sr O Se Se Se Nb Nb Nb Nb Se Se Se Nb Se Se Nb Se Se Se Nb Nb Nb Nb Se Se Se Nb Se Se Nb Se Se Se Nb Nb Nb Nb Se Se Se Nb Se Se Nb Se Se Se Nb Nb Nb Nb Se Se Se Nb Se Se Nb", "substrate_atoms": 120, "positions_from_the_learned_potential_A": [[1.76, 2.0, 7.39], [3.52, 19.96, 7.53], [1.76, 1.99, 9.43], [1.75, 3.99, 9.35], [3.52, 3.99, 11.29], [1.76, 1.99, 11.48], [0.0, 3.99, 13.76], [1.76, 2.0, 13.93], [0.0, 3.99, 15.81], [0.0, 2.0, 15.81], [1.76, 2.0, 17.69], [0.0, 3.99, 17.85], [1.76, 2.0, 20.15], [3.52, 0.0, 20.32], [1.76, 2.0, 22.2], [1.76, 3.99, 22.2], [0.0, 3.99, 24.07], [1.76, 2.0, 24.24], [3.5, 19.87, 26.64], [1.7, 2.0, 26.68], [3.48, 0.03, 28.67], [3.41, 2.04, 28.53], [1.7, 2.36, 30.33], [3.46, 0.35, 30.8], [1.76, 5.99, 7.39], [3.52, 3.99, 7.53], [1.76, 5.99, 9.43], [1.75, 7.98, 9.35], [3.52, 7.98, 11.29], [1.76, 5.99, 11.48], [0.0, 7.98, 13.76], [1.76, 5.99, 13.93], [0.0, 7.98, 15.81], [0.0, 5.99, 15.81], [1.76, 5.99, 17.69], [0.0, 7.98, 17.85], [1.76, 5.99, 20.15], [3.52, 3.99, 20.32], [1.76, 5.99, 22.2], [1.76, 7.98, 22.2], [0.0, 7.98, 24.07], [1.76, 5.99, 24.24], [0.0, 3.97, 26.47], [1.91, 6.0, 26.61], [3.49, 4.05, 28.49], [0.33, 5.99, 28.43], [1.74, 5.97, 30.47], [3.47, 4.11, 30.54], [1.76, 9.98, 7.39], [3.52, 7.98, 7.53], [1.76, 9.98, 9.43], [1.75, 11.98, 9.35], [3.52, 11.98, 11.29], [1.76, 9.98, 11.48], [0.0, 11.98, 13.76], [1.76, 9.98, 13.93], [0.0, 11.98, 15.81], [0.0, 9.98, 15.81], [1.76, 9.98, 17.69], [0.0, 11.98, 17.85], [1.76, 9.98, 20.15], [3.52, 7.98, 20.32], [1.76, 9.98, 22.2], [1.76, 11.98, 22.2], [0.0, 11.98, 24.07], [1.76, 9.98, 24.24], [3.52, 8.06, 26.46], [1.72, 9.97, 26.71], [3.49, 7.93, 28.48], [3.37, 9.94, 28.74], [1.68, 9.57, 30.47], [3.46, 7.79, 30.48], [1.76, 13.97, 7.39], [3.52, 11.98, 7.53], [1.76, 13.97, 9.43], [1.75, 15.97, 9.35], [3.52, 15.97, 11.29], [1.76, 13.97, 11.48], [0.0, 15.97, 13.76], [1.76, 13.97, 13.93], [0.0, 15.97, 15.81], [0.0, 13.97, 15.81], [1.76, 13.97, 17.69], [0.0, 15.97, 17.85], [1.76, 13.97, 20.15], [3.52, 11.98, 20.32], [1.76, 13.97, 22.2], [1.76, 15.97, 22.2], [0.0, 15.97, 24.07], [1.76, 13.97, 24.24], [3.5, 11.99, 26.64], [1.78, 13.98, 26.75], [3.49, 11.94, 28.67], [0.12, 13.95, 28.75], [1.82, 14.09, 30.55], [3.49, 11.91, 30.91], [1.76, 17.97, 7.39], [3.52, 15.97, 7.53], [1.76, 17.96, 9.43], [1.75, 19.96, 9.35], [3.52, 19.96, 11.29], [1.76, 17.96, 11.48], [0.0, 0.0, 13.76], [1.76, 17.97, 13.93], [0.0, 0.0, 15.81], [0.0, 17.97, 15.81], [1.76, 17.97, 17.69], [0.0, 0.0, 17.85], [1.76, 17.97, 20.15], [3.52, 15.97, 20.32], [1.76, 17.97, 22.2], [1.76, 0.0, 22.2], [0.0, 19.96, 24.07], [1.76, 17.97, 24.24], [3.51, 16.0, 26.58], [1.75, 17.95, 26.77], [0.01, 15.97, 28.63], [0.06, 18.0, 28.92], [1.8, 17.74, 30.68], [0.04, 15.89, 30.68], [3.49, 13.76, 48.61], [1.74, 10.67, 48.29], [1.74, 6.98, 48.1], [3.49, 8.8, 47.53], [1.74, 14.37, 46.84], [3.49, 12.05, 46.69], [1.74, 7.73, 45.57], [3.5, 9.62, 45.15], [3.49, 5.7, 45.25], [1.74, 12.67, 44.89], [1.73, 14.93, 43.28], [1.73, 7.5, 42.86], [3.49, 13.69, 41.84], [3.49, 6.25, 41.42], [3.49, 8.59, 39.92], [1.73, 15.58, 39.44], [1.73, 11.69, 39.39], [3.49, 13.54, 39.04], [1.73, 9.21, 38.12], [3.49, 6.98, 37.85], [1.73, 12.66, 36.97], [3.49, 14.51, 36.64], [3.49, 10.64, 36.57], [1.73, 7.66, 36.05], [1.73, 10.18, 34.59], [1.73, 12.81, 34.15], [3.49, 8.98, 33.16], [3.49, 11.52, 32.81], [3.49, 3.78, 48.61], [1.74, 0.69, 48.29], [1.74, 16.96, 48.1], [3.49, 18.78, 47.53], [1.74, 4.39, 46.84], [3.49, 2.06, 46.69], [1.74, 17.71, 45.57], [3.5, 19.6, 45.15], [3.49, 15.68, 45.25], [1.74, 2.69, 44.89], [1.73, 4.95, 43.28], [1.73, 17.49, 42.86], [3.49, 3.71, 41.84], [3.49, 16.24, 41.42], [3.49, 18.57, 39.92], [1.73, 5.6, 39.44], [1.73, 1.7, 39.39], [3.49, 3.56, 39.04], [1.73, 19.19, 38.12], [3.49, 16.93, 37.95], [1.73, 2.6, 36.97], [3.49, 4.44, 36.57], [3.5, 0.56, 36.5], [1.74, 17.47, 36.19], [1.74, 19.59, 34.59], [1.73, 2.17, 33.8], [3.51, 18.11, 33.37], [3.49, 0.61, 32.71]], "relaxed_positions_A": [[1.76, 2.0, 7.39], [3.52, 19.96, 7.53], [1.76, 1.99, 9.43], [1.75, 3.99, 9.35], [3.52, 3.99, 11.29], [1.76, 1.99, 11.48], [0.0, 3.99, 13.76], [1.76, 2.0, 13.93], [0.0, 3.99, 15.81], [0.0, 2.0, 15.81], [1.76, 2.0, 17.69], [0.0, 3.99, 17.85], [1.76, 2.0, 20.15], [3.52, 0.0, 20.32], [1.76, 2.0, 22.2], [1.76, 3.99, 22.2], [0.0, 3.99, 24.07], [1.76, 2.0, 24.24], [3.5, 19.88, 26.61], [1.7, 1.99, 26.68], [3.49, 0.03, 28.65], [3.4, 2.04, 28.53], [1.7, 2.34, 30.34], [3.47, 0.36, 30.78], [1.76, 5.99, 7.39], [3.52, 3.99, 7.53], [1.76, 5.99, 9.43], [1.75, 7.98, 9.35], [3.52, 7.98, 11.29], [1.76, 5.99, 11.48], [0.0, 7.98, 13.76], [1.76, 5.99, 13.93], [0.0, 7.98, 15.81], [0.0, 5.99, 15.81], [1.76, 5.99, 17.69], [0.0, 7.98, 17.85], [1.76, 5.99, 20.15], [3.52, 3.99, 20.32], [1.76, 5.99, 22.2], [1.76, 7.98, 22.2], [0.0, 7.98, 24.07], [1.76, 5.99, 24.24], [0.01, 3.98, 26.45], [1.91, 6.0, 26.62], [3.49, 4.05, 28.48], [0.34, 5.99, 28.44], [1.74, 5.96, 30.49], [3.47, 4.11, 30.53], [1.76, 9.98, 7.39], [3.52, 7.98, 7.53], [1.76, 9.98, 9.43], [1.75, 11.98, 9.35], [3.52, 11.98, 11.29], [1.76, 9.98, 11.48], [0.0, 11.98, 13.76], [1.76, 9.98, 13.93], [0.0, 11.98, 15.81], [0.0, 9.98, 15.81], [1.76, 9.98, 17.69], [0.0, 11.98, 17.85], [1.76, 9.98, 20.15], [3.52, 7.98, 20.32], [1.76, 9.98, 22.2], [1.76, 11.98, 22.2], [0.0, 11.98, 24.07], [1.76, 9.98, 24.24], [3.53, 8.05, 26.45], [1.73, 9.97, 26.72], [3.49, 7.93, 28.48], [3.4, 9.93, 28.73], [1.69, 9.59, 30.48], [3.46, 7.79, 30.48], [1.76, 13.97, 7.39], [3.52, 11.98, 7.53], [1.76, 13.97, 9.43], [1.75, 15.97, 9.35], [3.52, 15.97, 11.29], [1.76, 13.97, 11.48], [0.0, 15.97, 13.76], [1.76, 13.97, 13.93], [0.0, 15.97, 15.81], [0.0, 13.97, 15.81], [1.76, 13.97, 17.69], [0.0, 15.97, 17.85], [1.76, 13.97, 20.15], [3.52, 11.98, 20.32], [1.76, 13.97, 22.2], [1.76, 15.97, 22.2], [0.0, 15.97, 24.07], [1.76, 13.97, 24.24], [3.5, 11.98, 26.61], [1.78, 13.98, 26.75], [3.49, 11.94, 28.67], [0.07, 13.96, 28.73], [1.79, 14.08, 30.55], [3.5, 11.92, 30.92], [1.76, 17.97, 7.39], [3.52, 15.97, 7.53], [1.76, 17.96, 9.43], [1.75, 19.96, 9.35], [3.52, 19.96, 11.29], [1.76, 17.96, 11.48], [0.0, 0.0, 13.76], [1.76, 17.97, 13.93], [0.0, 0.0, 15.81], [0.0, 17.97, 15.81], [1.76, 17.97, 17.69], [0.0, 0.0, 17.85], [1.76, 17.97, 20.15], [3.52, 15.97, 20.32], [1.76, 17.97, 22.2], [1.76, 0.0, 22.2], [0.0, 19.96, 24.07], [1.76, 17.97, 24.24], [3.51, 15.99, 26.56], [1.76, 17.95, 26.77], [0.0, 15.97, 28.63], [0.04, 17.99, 28.87], [1.78, 17.76, 30.67], [0.02, 15.9, 30.66], [3.49, 13.79, 48.66], [1.74, 10.7, 48.33], [1.73, 7.01, 48.15], [3.49, 8.84, 47.58], [1.73, 14.4, 46.89], [3.49, 12.08, 46.73], [1.73, 7.76, 45.61], [3.49, 9.65, 45.2], [3.49, 5.73, 45.29], [1.73, 12.7, 44.94], [1.73, 14.97, 43.33], [1.73, 7.54, 42.91], [3.49, 13.72, 41.89], [3.49, 6.29, 41.47], [3.49, 8.62, 39.97], [1.73, 15.62, 39.49], [1.73, 11.72, 39.44], [3.49, 13.58, 39.09], [1.73, 9.24, 38.17], [3.49, 7.0, 37.89], [1.73, 12.67, 37.01], [3.49, 14.52, 36.66], [3.49, 10.67, 36.58], [1.73, 7.66, 36.09], [1.73, 10.17, 34.6], [1.73, 12.81, 34.15], [3.48, 8.96, 33.16], [3.49, 11.52, 32.81], [3.49, 3.81, 48.66], [1.74, 0.72, 48.33], [1.73, 17.0, 48.15], [3.49, 18.82, 47.58], [1.73, 4.42, 46.89], [3.49, 2.1, 46.73], [1.73, 17.75, 45.61], [3.49, 19.64, 45.2], [3.49, 15.71, 45.29], [1.73, 2.72, 44.94], [1.73, 4.99, 43.33], [1.73, 17.52, 42.91], [3.49, 3.74, 41.89], [3.49, 16.27, 41.47], [3.49, 18.6, 39.97], [1.73, 5.63, 39.49], [1.73, 1.74, 39.44], [3.49, 3.6, 39.09], [1.73, 19.23, 38.17], [3.49, 16.94, 38.0], [1.73, 2.62, 37.01], [3.49, 4.46, 36.59], [3.49, 0.58, 36.53], [1.73, 17.47, 36.24], [1.73, 19.56, 34.61], [1.73, 2.14, 33.76], [3.5, 18.06, 33.38], [3.49, 0.55, 32.69]], "largest_force_eV_per_A": 0.067}, "notes_on_the_results": {"warnings": ["The Fermi level has reached r²SCAN's own conduction band, whose carriers hold it back, so the barriers are less sure. The edges are read just behind the relaxed atoms."]}, "run_times": ["structure search with the learned potential PET-MAD and D3 (176 atoms): 349 s on 16 vCPUs (AMD EPYC).", "r²SCAN+rVV10 potentials and edges of a bulk crystal in our DFT code (6 atoms): 5 s on 16 vCPUs (AMD EPYC).", "HSE06 band edges of a bulk crystal in our DFT code (6 atoms): 12 s on 16 vCPUs (AMD EPYC).", "r²SCAN+rVV10 relaxation of a slab in our DFT code, 5 runs (56 to 176 atoms): 124 to 2,365 s each on 16 vCPUs (Intel Xeon).", "r²SCAN+rVV10 single point of a slab in our DFT code, 2 runs (176 atoms): 764 to 871 s each on 60 vCPUs (Intel Xeon).", "r²SCAN+rVV10 single point of a slab in our DFT code, 3 runs (56 to 120 atoms): 71 to 344 s each on 16 vCPUs (Intel Xeon)."]}